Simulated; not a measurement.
{"formula": "Cu3TaTeSe3", "space_group": "R3m", "property": "effective masses", "method": {"name": "r²SCAN without spin–orbit coupling or phonons, as the bare bands' conductivity masses, averaged over each edge's carriers at 300 K", "program": "The DFT code and BoltzTraP2 26.3.1", "known_error": "In our tests against HSE06 with spin–orbit coupling, r²SCAN's mean masses were 8% off for the electrons of 12 semiconductors and 13% off for the holes of nine, which were mostly too light."}, "notes": ["A carrier's mass is the harmonic mean over directions.", "The distance to the next band is the least at one k-point, among the states within 0.1 eV of the edge.", "Spin–orbit coupling on its heavy atoms can change the masses markedly.", "Spin–orbit coupling splits a degenerate valence top, and can make the holes' density-of-states mass lighter.", "Coordinates of k are in the reciprocal axes of the conventional cell.", "The remaining notes are on the crystal's structure and ground state.", "r²SCAN puts Cu's and Ag's filled d levels too high, so such a compound's gap is typically 0.6 to 1.1 eV too narrow, and can close."], "values": {"electron_mass_mₑ": 1.1, "electron_masses_by_direction_mₑ": {"in the ab plane": 1.1, "along c": 1.1}, "electron_density_of_states_mass_mₑ": 2.6, "effective_density_of_conduction_states_at_300_K_per_cm3": 1.1e+20, "conduction_bottom_at": "zone-boundary point k = (0.5, 0, 0.5)", "distance_to_the_next_conduction_band_eV": 0.44, "hole_mass_mₑ": 0.71, "hole_masses_by_direction_mₑ": {"in the ab plane": 0.77, "along c": 0.61}, "hole_density_of_states_mass_mₑ": 1.1, "effective_density_of_valence_states_at_300_K_per_cm3": 2.7e+19, "valence_top_at": "zone-boundary point k = (0, 1, 0.5)", "distance_to_the_next_valence_band_eV": 0.0}, "structure": {"cell": {"a": 8.197, "c": 9.766}, "sites": [["Cu", "9b", 0.1654, 0.8346, 0], ["Ta", "3a", 0, 0, 0.1674], ["Te", "3a", 0, 0, 0.4388], ["Se", "9b", 0.1716, 0.8284, 0.7498]], "relaxed_in": "r²SCAN", "starting_structure": "a guess, made by putting other elements into another crystal's structure, and relaxing or resizing it with learned potentials"}, "ground_state": {"method": "r²SCAN", "program": "dft", "energy_above_hull_meV_per_atom": 0, "magnetic_order": "none"}, "notes_on_the_results": {"notes": ["Two bands meet at the valence top."]}, "run_times": {"this_property": ["r²SCAN single point with band energies, 2 runs (8 atoms, 54 k-points): 14 s (bands at 38 k-points) and 17 s (bands at 22 k-points) on 4 vCPUs (AMD EPYC).", "r²SCAN single point with band energies, 4 runs (8 atoms, 54 k-points): from 12 s (bands at 225 k-points) to 20 s (bands at 320 k-points) on 16 vCPUs (AMD EPYC), summing to 61 s.", "BoltzTraP2, band interpolation and Boltzmann transport (8 atoms, 7 bands, 498 irreducible k-points): 14 s on 4 vCPUs (AMD EPYC).", "Together these used 19 vCPU-minutes."]}}